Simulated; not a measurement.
{"material": "P6₃/mmc Ti₂InN(0001) on Pnma SrCO₃(001)", "family": "metals on semiconductors and insulators", "design": {"substrate": "SrCO3", "film": "Ti2InN", "fit": 1}, "method": "One abrupt interface between two stoichiometric slabs in vacuum, at 0 K, with the film strained to the substrate. Indices are on the axes of each space group's standard setting. Each crystal was relaxed beforehand in r²SCAN+rVV10 in VASP. The learned potential PET-MAD ranked its faces and endings, and with D3 chose the arrangement, and but for magnetic metals and some other magnets set the film's thinning and inner displacements and each slab's far face, which DFT holds as they are. r²SCAN+rVV10 in our DFT code (PAW, 480 eV, dipole correction) relaxed up to 6 Å on each side of the interface, and the same atoms of each slab alone, for up to three pairs of endings. The values are those of the pair with the highest work of separation less the cost of its two cuts, which is the potential's less what the bare slabs gain in DFT. Band edges are those of the unstrained bulk crystals in HSE06, plus any spin–orbit shift from r²SCAN in VASP, lined up by the atoms' potentials in each slab's middle, and followed to the interface along any field there.", "check_against_measurements": {"summary": "The barriers were compared with published measurements on 249 pairs, whatever face was measured and with a pair's two barriers related by its measured gap, and were 0.45 eV off for electrons and 0.53 for holes (root mean square), with the largest misses on wide gaps. Their differences between two substrates under one metal beat predicting none, though for electrons only narrowly without the gaps of over 5 eV, but those between two metals on one substrate didn't: they were 0.44 eV off against 0.38, though 70% of those measured at 0.2 eV or more had the right sign. The works were compared with those of 62 pairs, mostly from liquid drops on ceramics or glass and then raised by 28% (the median by which the solid metals' calculated surface energies exceed their liquids' measured surface tensions), and were 0.76 J/m² too high on average, most of all on nitrides, SiC and diamond, and their differences were worse than predicting none (1.04 against 0.54 J/m²). The dipole is unchecked. Where two metals' barriers were calculated to differ by 0.65 eV or more, the measured difference was typically a third of that, so a ranking of metals is the calculation's, and may not hold in real contacts. The 25 electron barriers that were calculated at 0.6 eV or less, with 1.5 eV or more for holes, were 0.5 eV too low on average. About a fifth of the library was added after this comparison: most of its magnets, ordered alloys and semimetals, every crystal of over 24 atoms, and those with Pr, Nd or a noble gas. Eleven electron barriers with those metals, seven of them Cr's, were then 0.77 eV off, or 0.43 without Cr on BN, which was 2.2 eV too low. Three more were stopped unfinished.", "properties": {"electron barrier": {"bar": "missed, with an error in a change of substrate of 0.63 eV, against a bar of 0.40 and 1.31 for predicting no change", "least_change_taken_as_resolved": "0.65 eV"}, "hole barrier": {"bar": "missed, with an error in a change of substrate of 0.80 eV, against a bar of 0.40 and 1.71 for predicting no change", "least_change_taken_as_resolved": "0.8 eV"}}, "failed": {"a barrier's change between two metals on one substrate": "an error of 0.44 eV, against a bar of 0.40 and 0.38 for predicting no change", "work of separation": "an error in a change of 1.04 J/m², against a bar of 0.45 and 0.54 for predicting no change"}}, "known_limit": "Against measurements of liquid metals on crystals with a gap, this method's works of separation did worse than predicting no change. They are those of ideal, clean faces, and can be many times the measured ones, above all on diamond, SiC and nitrides.", "warnings": ["Nothing tests how far the two crystals would react in time, or whether this interface could be grown. Other faces, endings or oxygen contents can give very different values."], "substrate": {"formula": "SrCO3", "space_group": "Pnma", "lattice_lengths_A": [5.914, 5.107, 8.407], "face": "(001)", "cells_in_the_ending": 1, "outer_planes_before_relaxing": "SrO, O₂ at 0.8 Å, C₂ at 1.4 Å, O₂ at 2.0 Å", "on_the_relaxed_bare_face": "each element's outermost atom lies at a depth of 0.0 Å for O, 0.2 Å for Sr and 1.3 Å for C", "hse06_gap_eV": 6.4, "r2scan_rvv10_gap_without_spin_orbit_coupling_eV": 5.05, "spin_orbit_coupling_included": true, "bare_ionisation_energy_eV": 5.79, "bare_electron_affinity_eV": -0.61}, "film": {"formula": "Ti2InN", "space_group": "P6_3/mmc", "lattice_lengths_A": [3.065, 3.065, 13.999], "face": "(0001)", "cells_in_the_ending": 1, "outer_planes_before_relaxing": "Ti, N at 1.1 Å, Ti at 2.2 Å", "on_the_relaxed_bare_face": "each element's outermost atom lies at a depth of 0.0 Å for Ti, 1.1 Å for N and 4.7 Å for In", "note": "The lattice lengths are the unstrained crystal's, and the bare levels the strained film's.", "bare_work_function_eV": 4.82}, "fit": "4 cells of Ti₂InN(0001) on 1 of SrCO₃(001), with [1-100] along [010], in 30.2 Å² and 82 atoms; the film is strained by −3.5% and −3.8% in the plane and +2.5% along its normal", "values": {"electron_barrier_eV": 1.09, "hole_barrier_eV": 5.31, "work_of_separation_J_per_m2": 0.6, "shortest_distance_across_A": 2.18, "interface_dipole_eV": 4.34}, "standard_errors": {}, "definitions": {"electron_barrier_eV": "The substrate's conduction edge less the Fermi level.", "hole_barrier_eV": "The Fermi level less the substrate's valence edge.", "work_of_separation_J_per_m2": "The energy to part the interface into two relaxed slabs, with the film still strained.", "shortest_distance_across_A": "The shortest distance between an atom of the substrate and one of the film.", "interface_dipole_eV": "How far joining raises the film's levels against the substrate's, from where a common vacuum level puts them."}, "search": ["the learned potential PET-MAD, with D3's dispersion, relaxed 32 placings of 2 pairs of endings, and has a work of separation of 1.26 J/m² for this one", "SrCO₃ ends, before relaxing and in one cell of its face, in SrO, O₂ at 0.8 Å, C₂ at 1.4 Å, O₂ at 2.0 Å", "Ti₂InN ends, before relaxing and in one cell of its face, in Ti, N at 1.1 Å, Ti at 2.2 Å"], "other_endings": ["in the same DFT with Ti₂InN ending in In, Ti at 2.4 Å, which ranks 0.28 J/m² behind: electron barrier 3.64 eV, hole barrier 2.76 eV, dipole +0.74 eV and work of separation 0.31 J/m², with a bare work function of 3.77 eV for Ti₂InN and In–O nearest across (its joined cell's furthest atom, of Sr, moved 0.28 Å)"], "bonding": "shortest distance across 2.18 Å (Ti–O, the film's atom first); contacts within 1.17 times their covalent radii and 0.7 Å of both atoms' shortest: Ti–O 6.6 per nm² at 2.18–2.28 Å, Ti–Sr 3.3 per nm² at 2.98 Å", "structure": {"cell_A": [[5.107, 0.0, 0.0], [0.0, 5.914, 0.0], [0.0, 0.0, 48.0]], "symbols": "Sr O O O C C O O O Sr Sr O O O C C O O O Sr Sr O O O C C O O O Sr Sr O O O C C O O O Sr Sr O O O C C O O O Sr In Ti N Ti In Ti N Ti In Ti N Ti In Ti N Ti In Ti N Ti In Ti N Ti In Ti N Ti In Ti N Ti", "substrate_atoms": 50, "positions_from_the_learned_potential_A": [[1.28, 1.6, 7.35], [3.83, 0.75, 7.11], [4.95, 3.47, 7.96], [2.71, 3.47, 7.96], [3.83, 0.56, 8.37], [3.83, 3.49, 8.58], [4.94, 0.5, 9.03], [2.72, 0.51, 9.04], [3.83, 3.57, 9.87], [1.28, 4.47, 9.92], [3.83, 1.45, 11.31], [1.28, 2.36, 11.34], [0.16, 5.39, 12.12], [2.4, 5.39, 12.12], [1.28, 2.43, 12.63], [1.28, 5.39, 12.77], [0.16, 2.43, 13.28], [2.4, 2.43, 13.28], [1.28, 5.33, 14.06], [3.83, 4.4, 14.1], [1.28, 1.52, 15.51], [3.83, 0.59, 15.54], [4.95, 3.48, 16.33], [2.71, 3.48, 16.33], [3.83, 0.53, 16.83], [3.83, 3.48, 16.98], [4.95, 0.53, 17.48], [2.71, 0.53, 17.48], [3.83, 3.54, 18.27], [1.28, 4.48, 18.3], [3.83, 1.44, 19.71], [1.28, 2.37, 19.74], [0.16, 5.39, 20.53], [2.4, 5.39, 20.53], [1.28, 2.43, 21.03], [1.28, 5.39, 21.18], [0.16, 2.43, 21.68], [2.4, 2.43, 21.68], [1.27, 5.33, 22.48], [3.83, 4.38, 22.49], [1.35, 1.55, 23.78], [3.2, 0.09, 24.72], [5.08, 3.44, 24.67], [2.91, 3.08, 24.8], [3.94, 0.4, 25.74], [4.02, 3.34, 25.39], [0.09, 0.56, 25.59], [3.39, 0.52, 26.9], [4.06, 3.57, 26.66], [1.53, 4.56, 26.24], [2.32, 0.61, 40.89], [1.46, 2.1, 38.41], [0.61, 0.62, 37.26], [2.31, 0.62, 36.09], [1.46, 2.1, 33.71], [2.33, 0.63, 31.32], [0.59, 0.63, 30.23], [1.43, 2.13, 29.09], [2.32, 3.57, 40.89], [1.46, 5.05, 38.41], [0.61, 3.58, 37.26], [2.31, 3.58, 36.09], [1.46, 5.06, 33.71], [2.34, 3.57, 31.33], [0.59, 3.56, 30.23], [1.42, 5.04, 29.2], [4.87, 2.09, 40.89], [4.01, 3.57, 38.41], [3.16, 2.1, 37.26], [4.86, 2.1, 36.09], [4.01, 3.58, 33.71], [4.83, 2.1, 31.31], [3.16, 2.1, 30.12], [4.02, 3.58, 28.83], [4.87, 5.05, 40.89], [4.01, 0.62, 38.41], [3.16, 5.06, 37.26], [4.86, 5.06, 36.09], [4.01, 0.63, 33.71], [4.84, 5.05, 31.33], [3.17, 5.05, 30.17], [4.01, 0.6, 28.89]], "relaxed_positions_A": [[1.28, 1.6, 7.35], [3.83, 0.75, 7.11], [4.95, 3.47, 7.96], [2.71, 3.47, 7.96], [3.83, 0.56, 8.37], [3.83, 3.49, 8.58], [4.94, 0.5, 9.03], [2.72, 0.51, 9.04], [3.83, 3.57, 9.87], [1.28, 4.47, 9.92], [3.83, 1.45, 11.31], [1.28, 2.36, 11.34], [0.16, 5.39, 12.12], [2.4, 5.39, 12.12], [1.28, 2.43, 12.63], [1.28, 5.39, 12.77], [0.16, 2.43, 13.28], [2.4, 2.43, 13.28], [1.28, 5.33, 14.06], [3.83, 4.4, 14.1], [1.28, 1.52, 15.51], [3.83, 0.59, 15.54], [4.95, 3.48, 16.33], [2.71, 3.48, 16.33], [3.83, 0.53, 16.83], [3.83, 3.48, 16.98], [4.95, 0.53, 17.48], [2.71, 0.53, 17.48], [3.83, 3.54, 18.27], [1.28, 4.48, 18.3], [3.83, 1.44, 19.71], [1.28, 2.37, 19.74], [0.16, 5.39, 20.53], [2.4, 5.39, 20.53], [1.28, 2.43, 21.03], [1.28, 5.39, 21.18], [0.16, 2.43, 21.68], [2.4, 2.43, 21.68], [1.27, 5.34, 22.47], [3.85, 4.42, 22.62], [1.4, 1.58, 23.85], [3.27, 0.12, 24.63], [5.15, 3.47, 24.68], [2.97, 3.14, 24.77], [3.99, 0.41, 25.69], [4.08, 3.36, 25.4], [0.15, 0.53, 25.56], [3.41, 0.53, 26.82], [4.1, 3.57, 26.65], [1.61, 4.64, 26.33], [2.21, 0.48, 40.99], [1.35, 1.96, 38.51], [0.5, 0.49, 37.36], [2.2, 0.49, 36.2], [1.35, 1.97, 33.82], [2.22, 0.51, 31.4], [0.47, 0.51, 30.29], [1.31, 1.97, 29.13], [2.21, 3.43, 40.99], [1.35, 4.92, 38.51], [0.5, 3.44, 37.36], [2.2, 3.44, 36.2], [1.35, 4.93, 33.82], [2.23, 3.42, 31.4], [0.47, 3.42, 30.29], [1.33, 4.92, 29.28], [4.76, 1.95, 40.99], [3.9, 3.44, 38.51], [3.05, 1.96, 37.36], [4.75, 1.97, 36.2], [3.9, 3.45, 33.82], [4.71, 1.97, 31.37], [3.05, 1.97, 30.15], [3.93, 3.49, 28.93], [4.76, 4.91, 40.99], [3.9, 0.48, 38.51], [3.05, 4.92, 37.36], [4.75, 4.92, 36.2], [3.9, 0.49, 33.82], [4.73, 4.93, 31.4], [3.08, 4.93, 30.25], [3.9, 0.47, 28.94]], "largest_force_eV_per_A": 0.022}, "run_times": ["structure search with the learned potential PET-MAD and D3 (82 atoms): 219 s on 16 vCPUs (AMD EPYC).", "r²SCAN+rVV10 potentials and edges of a bulk crystal in our DFT code (20 atoms): 7 s on 16 vCPUs (AMD EPYC).", "HSE06 band edges of a bulk crystal in our DFT code (20 atoms): 9 s on 16 vCPUs (AMD EPYC).", "r²SCAN+rVV10 relaxation of a slab in our DFT code (82 atoms): 789 s on 16 vCPUs (Intel Xeon).", "r²SCAN+rVV10 single point of a slab in our DFT code, 5 runs (32 to 82 atoms): 38 to 339 s each on 16 vCPUs (AMD EPYC, Intel Xeon).", "r²SCAN+rVV10 relaxation of a slab in our DFT code, 4 runs (32 to 82 atoms): 62 to 268 s each on 16 vCPUs (Intel Xeon)."]}